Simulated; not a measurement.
{"material": "R3m Sb₂TeSe₂(0001) on R-3m SmSI(0001)", "family": "junctions of semiconductors and insulators", "design": {"substrate": "SmSI", "film": "Sb2TeSe2", "fit": 1}, "method": "One abrupt interface between two stoichiometric slabs in vacuum, at 0 K, with the film strained to the substrate. Indices are on the axes of each space group's standard setting. Each crystal was relaxed beforehand in r²SCAN+rVV10 in VASP. The learned potential PET-MAD ranked its faces and endings, and with D3 chose the arrangement, and but for magnetic metals and some other magnets set the film's thinning and inner displacements and each slab's far face, which DFT holds as they are. r²SCAN+rVV10 in our DFT code (PAW, 480 eV, dipole correction) relaxed up to 6 Å on each side of the interface, and the same atoms of each slab alone, for up to three pairs of endings. The values are those of the pair with the highest work of separation less the cost of its two cuts, which is the potential's less what the bare slabs gain in DFT. Band edges are those of the unstrained bulk crystals in HSE06, plus any spin–orbit shift, lined up by the atoms' potentials in each slab's middle, and followed to the interface along any field there. The spin–orbit shifts of Sb₂TeSe₂ are HSE06's own, on that build. They're how far the whole zone's edges move, against the mean potential, when the coupling is turned on. The spin–orbit shifts of SmSI are from r²SCAN in VASP. A bare slab's levels follow its field only until a band edge reaches the Fermi level, but the dipole follows it all the way, as the joined cell's levels do.", "check_against_measurements": {"summary": "The valence offsets were compared with published measurements on 103 pairs, whatever face was measured, and the conduction offsets on 40, many of them derived from measured gaps. They were 0.91 and 0.93 eV off (root mean square). Half of the valence offsets were within 0.38 eV, but 19 missed by over 1 eV, and the worst by 3.9 eV. Sorted afterwards, those with a face that is said to be made neutral by a partly filled plane, or with a warning of a field, did no better than predicting no change, and those with a gap of over 6 eV were about 1.2 eV off. The work and the dipole are unchecked. About a fifth of the library was added after this comparison: most of its magnets, ordered alloys and semimetals, every crystal of over 24 atoms, and those with Pr, Nd or a noble gas.", "properties": {"valence offset": {"bar": "missed, with a mean error in a change of 0.92 eV, against a bar of 0.35 and 1.76 for predicting no change", "least_change_taken_as_resolved": "0.95 eV"}, "conduction offset": {"bar": "missed, with a mean error in a change of 0.70 eV, against a bar of 0.35 and 1.42 for predicting no change", "least_change_taken_as_resolved": "0.95 eV"}}}, "known_limit": "Where our DFT code holds a lanthanide's 4f shell in the core, it uses pslibrary's PAW files with an added f projector. That projector was set by agreement with VASP, so a repeat in VASP isn't wholly independent. Our DFT code often warns that a k-mesh, which is shifted off Γ, lacks the crystal's symmetry. For 107 bulk crystals with that warning, the HSE06 gaps were within 0.1 eV of VASP's. Its effect on the slabs is untested.", "warnings": ["The 4f electrons of Sm are held in the core, as for a trivalent atom, by pslibrary's PAW files with an added f projector that was set by agreement with VASP.", "Nothing tests how far the two crystals would react in time, or whether this interface could be grown. Other faces, endings or oxygen contents can give very different values."], "caution": "Some of these results are doubtful; see the notes after them.", "substrate": {"formula": "SmSI", "space_group": "R-3m", "lattice_lengths_A": [4.557, 4.557, 32.732], "face": "(0001)", "cells_in_the_ending": 1, "outer_planes_before_relaxing": "I, Sm at 2.0 Å, S at 2.8 Å", "on_the_relaxed_bare_face": "each element's outermost atom lies at a depth of 0.0 Å for I, 2.0 Å for Sm and 2.8 Å for S", "hse06_gap_eV": 3.17, "r2scan_rvv10_gap_without_spin_orbit_coupling_eV": 2.68, "spin_orbit_coupling_included": true, "bare_ionisation_energy_eV": 6.58, "bare_electron_affinity_eV": 3.42}, "film": {"formula": "Sb2TeSe2", "space_group": "R3m", "lattice_lengths_A": [4.113, 4.113, 29.757], "face": "(0001)", "cells_in_the_ending": 1, "outer_planes_before_relaxing": "Te, Sb at 1.8 Å", "on_the_relaxed_bare_face": "each element's outermost atom lies at a depth of 0.0 Å for Te, 1.8 Å for Sb and 3.8 Å for Se", "note": "The lattice lengths are the unstrained crystal's, and the bare levels the strained film's.", "hse06_gap_eV": 0.33, "r2scan_rvv10_gap_without_spin_orbit_coupling_eV": 0.57, "spin_orbit_coupling_included": true, "bare_ionisation_energy_eV": null, "bare_electron_affinity_eV": null}, "fit": "4 cells of Sb₂TeSe₂(0001) on 3 of SmSI(0001), with [11-20] along [10-10], in 53.9 Å² and 96 atoms; the film is strained by −4.1% and −4.1% in the plane and +4.8% along its normal", "values": {"valence_offset_eV": 1.69, "conduction_offset_eV": -1.15, "work_of_separation_J_per_m2": 0.2, "shortest_distance_across_A": 3.82, "interface_dipole_eV": -0.09, "alignment": "straddling (type I), with the lower conduction edge in Sb₂TeSe₂ and the higher valence edge in Sb₂TeSe₂"}, "standard_errors": {"valence_offset_eV": 0.1, "conduction_offset_eV": 0.1, "interface_dipole_eV": 0.1}, "definitions": {"valence_offset_eV": "The film's valence edge less the substrate's.", "conduction_offset_eV": "The film's conduction edge less the substrate's.", "work_of_separation_J_per_m2": "The energy to part the interface into two relaxed slabs, with the film still strained.", "shortest_distance_across_A": "The shortest distance between an atom of the substrate and one of the film.", "interface_dipole_eV": "How far joining raises the film's levels against the substrate's, from where a common vacuum level puts them.", "standard_errors": "Rough allowances for tied endings, a field in a slab, charge in r²SCAN's bands or a semimetal's gap on the k-mesh. They aren't statistical, and leave out the method's own error."}, "search": ["the learned potential PET-MAD, with D3's dispersion, relaxed 32 placings, and has a work of separation of 0.22 J/m² for this one", "SmSI ends, before relaxing and in one cell of its face, in I, Sm at 2.0 Å, S at 2.8 Å", "Sb₂TeSe₂ ends, before relaxing and in one cell of its face, in Te, Sb at 1.8 Å", "the potential has no spin, and was given Y in place of Sm"], "other_endings": [], "bonding": "shortest distance across 3.82 Å (Te–I, the film's atom first); contacts within 1.17 times their covalent radii and 0.7 Å of both atoms' shortest: none", "structure": {"cell_A": [[0.0, 7.892, 0.0], [-6.835, -3.946, 0.0], [0.0, 0.0, 64.0]], "symbols": "I Sm S S Sm I I Sm S S Sm I I Sm S S Sm I I Sm S S Sm I I Sm S S Sm I I Sm S S Sm I Se Sb Se Sb Te Se Sb Se Sb Te Se Sb Se Sb Te Se Sb Se Sb Te Se Sb Se Sb Te Se Sb Se Sb Te Se Sb Se Sb Te Se Sb Se Sb Te Se Sb Se Sb Te Se Sb Se Sb Te Se Sb Se Sb Te Se Sb Se Sb Te", "substrate_atoms": 36, "positions_from_the_learned_potential_A": [[-2.28, 3.95, 7.05], [-4.56, 2.63, 8.99], [-2.28, 1.32, 9.71], [-4.56, 2.63, 11.72], [-2.28, 1.32, 12.48], [-4.56, 0.0, 14.48], [-4.56, 2.63, 17.8], [-2.28, 1.32, 19.8], [-4.56, 0.0, 20.56], [-2.28, 1.31, 22.59], [-2.28, 3.95, 23.27], [-4.53, 2.64, 25.24], [-4.56, 0.0, 7.05], [-0.0, 2.63, 8.99], [-4.56, -2.63, 9.71], [-0.0, 2.63, 11.72], [-4.56, 5.26, 12.48], [-6.84, 3.95, 14.48], [-0.0, 2.63, 17.8], [-4.56, 5.26, 19.8], [-6.84, 3.95, 20.56], [-4.56, -2.63, 22.6], [-4.56, 0.0, 23.27], [-0.03, 2.64, 25.23], [-0.0, 0.0, 7.05], [-2.28, -1.32, 8.99], [-6.83, 1.32, 9.71], [-2.28, 6.58, 11.72], [-0.0, 5.26, 12.48], [-2.28, 3.95, 14.48], [-2.28, 6.58, 17.8], [-0.0, 5.26, 19.8], [-2.28, 3.95, 20.56], [-6.83, 1.32, 22.59], [-0.0, 0.0, 23.27], [-2.27, 6.56, 25.26], [-3.6, 2.35, 56.95], [-1.32, 2.36, 55.37], [-2.46, 0.38, 53.47], [-3.6, 2.36, 51.53], [-4.74, 0.39, 49.68], [-2.46, 0.38, 46.55], [-3.6, 2.36, 44.96], [-4.74, 0.38, 43.08], [-2.46, 0.39, 41.14], [-3.6, 2.36, 39.29], [-4.74, 0.38, 36.16], [-2.46, 0.38, 34.57], [-3.59, 2.35, 32.7], [-1.32, 6.31, 30.71], [-2.45, 0.41, 28.9], [-3.6, -1.59, 56.95], [-1.32, 6.3, 55.37], [-2.46, 4.33, 53.47], [-3.6, -1.59, 51.53], [-4.74, 4.33, 49.68], [-2.46, 4.33, 46.55], [-3.6, -1.59, 44.96], [-4.74, 4.33, 43.08], [-2.46, 4.33, 41.14], [-3.6, -1.59, 39.29], [-4.74, 4.33, 36.16], [-2.46, 4.33, 34.57], [-3.62, -1.59, 32.69], [-1.31, 2.36, 30.73], [-2.45, 4.32, 28.89], [-0.18, 4.33, 56.95], [-4.74, 0.38, 55.37], [-5.88, -1.59, 53.47], [-0.18, 4.33, 51.53], [-1.32, 2.36, 49.68], [-5.88, -1.59, 46.55], [-0.18, 4.33, 44.96], [-1.32, 2.36, 43.08], [-5.88, -1.59, 41.14], [-0.18, 4.33, 39.29], [-1.32, 2.36, 36.16], [-5.88, -1.59, 34.57], [-0.17, 4.34, 32.69], [-4.73, 4.32, 30.74], [-5.84, -1.59, 28.93], [-0.18, 0.38, 56.95], [-4.74, 4.33, 55.37], [-5.88, 2.36, 53.47], [-0.18, 0.39, 51.53], [-1.32, 6.31, 49.68], [-5.88, 2.36, 46.55], [-0.18, 0.38, 44.96], [-1.32, 6.3, 43.08], [-5.88, 2.36, 41.14], [-0.18, 0.39, 39.29], [-1.32, 6.3, 36.16], [-5.88, 2.36, 34.57], [-0.18, 0.38, 32.69], [-4.73, 0.4, 30.74], [-5.9, 2.35, 28.91]], "relaxed_positions_A": [[-2.28, 3.95, 7.05], [-4.56, 2.63, 8.99], [-2.28, 1.32, 9.71], [-4.56, 2.63, 11.72], [-2.28, 1.32, 12.48], [-4.56, 0.0, 14.48], [-4.56, 2.63, 17.8], [-2.28, 1.32, 19.8], [-4.56, 0.0, 20.56], [-2.28, 1.31, 22.62], [-2.28, 3.94, 23.37], [-4.53, 2.63, 25.36], [-4.56, 0.0, 7.05], [-0.0, 2.63, 8.99], [-4.56, -2.63, 9.71], [0.0, 2.63, 11.72], [-4.56, 5.26, 12.48], [-6.84, 3.95, 14.48], [0.0, 2.63, 17.8], [-4.56, 5.26, 19.8], [-6.84, 3.95, 20.56], [-4.56, -2.63, 22.62], [-4.55, -0.0, 23.38], [-0.03, 2.64, 25.35], [-0.0, 0.0, 7.05], [-2.28, -1.32, 8.99], [-6.83, 1.32, 9.71], [-2.28, 6.58, 11.72], [0.0, 5.26, 12.48], [-2.28, 3.95, 14.48], [-2.28, 6.58, 17.8], [0.0, 5.26, 19.8], [-2.28, 3.95, 20.56], [-6.83, 1.32, 22.62], [0.0, -0.0, 23.38], [-2.27, 6.56, 25.37], [-3.59, 2.37, 57.02], [-1.31, 2.37, 55.44], [-2.44, 0.4, 53.54], [-3.59, 2.37, 51.6], [-4.72, 0.4, 49.75], [-2.45, 0.39, 46.62], [-3.59, 2.37, 45.03], [-4.73, 0.4, 43.15], [-2.45, 0.4, 41.21], [-3.59, 2.37, 39.36], [-4.73, 0.39, 36.23], [-2.45, 0.4, 34.64], [-3.59, 2.36, 32.75], [-1.33, 6.31, 30.8], [-2.46, 0.4, 28.97], [-3.59, -1.58, 57.02], [-1.31, 6.31, 55.44], [-2.44, 4.34, 53.54], [-3.59, -1.58, 51.6], [-4.72, 4.35, 49.75], [-2.45, 4.34, 46.62], [-3.59, -1.58, 45.03], [-4.73, 4.34, 43.15], [-2.45, 4.34, 41.21], [-3.59, -1.57, 39.36], [-4.73, 4.34, 36.23], [-2.45, 4.34, 34.64], [-3.61, -1.59, 32.74], [-1.31, 2.37, 30.82], [-2.46, 4.32, 28.96], [-0.17, 4.34, 57.02], [-4.73, 0.39, 55.44], [-5.86, -1.58, 53.54], [-0.17, 4.34, 51.6], [-1.31, 2.37, 49.75], [-5.87, -1.58, 46.62], [-0.17, 4.34, 45.03], [-1.31, 2.37, 43.15], [-5.86, -1.58, 41.21], [-0.17, 4.35, 39.36], [-1.31, 2.37, 36.23], [-5.87, -1.58, 34.64], [-0.18, 4.34, 32.73], [-4.73, 4.33, 30.84], [-5.85, -1.6, 29.02], [-0.17, 0.39, 57.02], [-4.73, 4.34, 55.44], [-5.86, 2.37, 53.54], [-0.17, 0.4, 51.6], [-1.31, 6.32, 49.75], [-5.87, 2.37, 46.62], [-0.17, 0.4, 45.03], [-1.31, 6.32, 43.15], [-5.86, 2.37, 41.21], [-0.17, 0.4, 39.36], [-1.31, 6.31, 36.23], [-5.87, 2.37, 34.64], [-0.18, 0.38, 32.72], [-4.73, 0.4, 30.85], [-5.9, 2.35, 29.0]], "largest_force_eV_per_A": 0.021}, "notes_on_the_results": {"warnings": ["The slab of Sb₂TeSe₂ carries a field, by which its levels are put 0.68 eV lower at the interface than in its middle. The values are less sure for that.", "In the slab of Sb₂TeSe₂, the elements' potentials have shifted from the bulk's by amounts that differ by 0.32 eV, and their mean places its edges.", "Alone, the slab of Sb₂TeSe₂ has states deep in its gap, as a face that isn't fully reconstructed does. Its bare levels, the dipole and the work may therefore be far from a real surface's, and so may the line-up where the crystals hardly bond.", "Spin–orbit coupling may close or invert Sb₂TeSe₂'s gap, so its edges may be out by a few tenths of an eV.", "The joined cell has next to no gap in r²SCAN, so the offsets depend on how the states there are filled.", "The comparison with measurements had no search of the whole zone, and took every spin–orbit shift from r²SCAN, so it doesn't test how the edges of Sb₂TeSe₂ are found here."], "why_null": "Values of bare_ionisation_energy_eV and bare_electron_affinity_eV that aren't known to be sound are left out."}, "run_times": ["structure search with the learned potential PET-MAD and D3 (96 atoms): 173 s on 16 vCPUs (AMD EPYC).", "r²SCAN+rVV10 potentials and edges of a bulk crystal in our DFT code, 2 runs (5 to 6 atoms): 6 to 8 s each on 16 vCPUs (AMD EPYC).", "HSE06 band edges of a bulk crystal in our DFT code (6 atoms): 45 s on 16 vCPUs (AMD EPYC).", "HSE06 band edges of a bulk crystal in our DFT code (5 atoms): 21 s on 16 vCPUs (Intel Xeon).", "r²SCAN+rVV10 relaxation of a slab in our DFT code, 3 runs (36 to 96 atoms): 51 to 156 s each on 16 vCPUs (AMD EPYC).", "r²SCAN+rVV10 single point of a slab in our DFT code, 3 runs (36 to 96 atoms): 31 to 190 s each on 16 vCPUs (AMD EPYC).", "HSE06 band edges of SmSI, at listed points and over the zone, in our DFT code (6 atoms): 27 s on 16 vCPUs (AMD EPYC).", "HSE06 band edges of Sb₂TeSe₂, at listed points and over the zone, in our DFT code (5 atoms): 22 s on 16 vCPUs (Intel Xeon).", "HSE06 band edges of Sb₂TeSe₂ over the zone, without and with spin–orbit coupling, each started from r²SCAN, in our DFT code (5 atoms): 251 s on 16 vCPUs (Intel Xeon)."]}